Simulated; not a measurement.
{"series": "incorporation of an adatom, as the dopant changes (its sublattice: cation sites; crystal: InN; face: (10-10); cover: none)", "what_changes": "the dopant", "about": "These values are gathered from the members' own records, and the series may have further members that aren't given here. A pair of members is compared in the methods that have both. The methods disagree on it if two put it in opposite orders, each by more than any stated margin, and it's otherwise too close to tell if one is within that margin. Signs are counted likewise. A percentage is null where the mean size is within the margin. Agreement between methods doesn't show that they're right.", "quantities": [{"quantity": "the incorporation energy, in eV", "methods_and_checks": ["Plane-wave PAW DFT on slabs in the DFT code, with no zero-point terms. A learned potential proposed the structures, r²SCAN+rVV10 converged them, and any other method is a single point on those. This sort of energy hasn't been checked against measurements. RPBE has no dispersion term, so can put a state that dispersion binds, as it does a large adsorbed molecule, far too high. The methods' agreement is therefore also counted without it."], "members": [{"member": "Be", "note": "Its own record lists a doubt. The program warned of one of its states in HSE06-D3(BJ).", "r²SCAN+rVV10": -1.5, "HSE06-D3(BJ)": -1.79, "rev-vdW-DF2": -1.58, "RPBE": -1.77}, {"member": "Ga", "note": "The program warned of one of its states in HSE06-D3(BJ).", "r²SCAN+rVV10": -1.19, "HSE06-D3(BJ)": -1.18, "rev-vdW-DF2": -1.18, "RPBE": -1.27}, {"member": "Ge", "note": "Its own record lists a doubt.", "r²SCAN+rVV10": -1.02, "HSE06-D3(BJ)": -1.04, "rev-vdW-DF2": -1.11, "RPBE": -1.12}, {"member": "Mg", "r²SCAN+rVV10": -1.18, "HSE06-D3(BJ)": -1.38, "rev-vdW-DF2": -1.19, "RPBE": -1.32}, {"member": "Sc", "note": "The program warned of one of its states in HSE06-D3(BJ).", "r²SCAN+rVV10": -1.7, "HSE06-D3(BJ)": -1.83, "rev-vdW-DF2": -1.71, "RPBE": -1.77}, {"member": "Si", "note": "The program warned of one of its states in HSE06-D3(BJ).", "r²SCAN+rVV10": -2.87, "HSE06-D3(BJ)": -2.74, "rev-vdW-DF2": -2.92, "RPBE": -2.93}, {"member": "Zn", "r²SCAN+rVV10": -0.67, "HSE06-D3(BJ)": -0.65, "rev-vdW-DF2": -0.75, "RPBE": -0.81}], "agreement": {"margin": 0.03, "all methods but RPBE": {"on_each_member's_sign": {"agree": 7, "disagree": 0}, "on_each_pair's_order": {"agree": 20, "disagree": 0, "too_close_to_tell": 1}}, "all methods": {"on_each_member's_sign": {"agree": 7, "disagree": 0}, "on_each_pair's_order": {"agree": 19, "disagree": 0, "too_close_to_tell": 2}}, "HSE06-D3(BJ) against r²SCAN+rVV10": {"on_each_member's_sign": {"agree": 7, "disagree": 0}, "on_each_pair's_order": {"agree": 20, "disagree": 0, "too_close_to_tell": 1}, "mean_difference": -0.0686, "mean_absolute_difference_as_percent_of_the_mean_size": 7.9, "mean_absolute_difference_in_changes_between_members_as_percent_of_their_mean_size": 22.2}, "rev-vdW-DF2 against r²SCAN+rVV10": {"on_each_member's_sign": {"agree": 7, "disagree": 0}, "on_each_pair's_order": {"agree": 20, "disagree": 0, "too_close_to_tell": 1}, "mean_difference": -0.0443, "mean_absolute_difference_as_percent_of_the_mean_size": 3.3, "mean_absolute_difference_in_changes_between_members_as_percent_of_their_mean_size": 6.2}, "RPBE against r²SCAN+rVV10": {"on_each_member's_sign": {"agree": 7, "disagree": 0}, "on_each_pair's_order": {"agree": 19, "disagree": 0, "too_close_to_tell": 2}, "mean_difference": -0.123, "mean_absolute_difference_as_percent_of_the_mean_size": 8.5, "mean_absolute_difference_in_changes_between_members_as_percent_of_their_mean_size": 10.0}}}]}